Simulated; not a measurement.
{"reaction": "GeCl2(OH)2 + H2O → GeCl(OH)3 + HCl", "what": "Protolysis in the gas: the OH of H2O takes the place of Cl on Ge, and that leaves with its H.", "about": "One reaction of two uncharged molecules in the gas. The first is a precursor for atomic layer or chemical vapour deposition, a fragment of one or the product of its earlier exchanges, and the other a co-reactant, etchant, by-product or radical that it may meet. Such reactions run where doses overlap, and are only analogues of those on a surface. The reaction was listed by rule, so the same pair may react faster in another way, and its molecules may never have been made. Each is taken as a monomer, though some, such as BH3 and many of Al's, dimerise. Formulas show which atoms are joined, and no multiple bonds.", "method": {"program": "PySCF 2.15.1, in Gaussian basis sets with density fitting. Elements beyond Kr have scalar-relativistic core potentials, and lighter ones no relativity.", "search": "The learned potential OrbMol-v2 searched each molecule's shapes, conformers and spins. It sought the path from random guesses with the bonds half made, and by drawing the free molecules together, and followed each saddle down on both sides. Isomers of one complex are taken to interconvert freely.", "structures": "The lowest few forms of each molecule and the lowest path's saddles were relaxed in ωB97X-D3(BJ), in def2-TZVP with def2-SVP on C and H. So were that path's intermediates, and the reactants' complex and the deepest one where the potential binds them by over 34 kJ/mol, in one whole spin. That functional also gave the harmonic vibrations (by finite differences), the dipoles, the Mayer bond orders and the Hirshfeld charges, whose free atoms are spherical, spin-restricted Hartree–Fock ones.", "energies": "Single points on those structures in def2-TZVPD, with no counterpoise correction. ωB97M-V is the main method, and each molecule has the spin that is lowest in it. Open shells are unrestricted, and so is a singlet saddle, pair's complex or molecule with a partly filled d shell, where ωB97X-D3(BJ) finds that lower. Those states were tested for stability only in that functional, from which the others start. The d⁰ molecules of Cr, Ru and Os were tested too, unless a doubt says otherwise, but are taken as open shells only where all four functionals prefer that by 8 kJ/mol or more, since exact exchange favours it. Other singlet molecules are restricted and untested. r²SCAN has no exact exchange, and usually puts barriers too low. Spin–orbit coupling is left out, but for the levels of free O, OH and halogen atoms, which are from separate first-order PBE0 runs in our DFT code.", "CCSD(T)": "On restricted Hartree–Fock orbitals with a frozen core, in def2-TZVPP, plus MP2's change on going to def2-QZVPP. It isn't extrapolated to a complete basis. Transition metals' outer s and p shells, and the d shells of Ga to Br and In to I, are correlated in these valence bases with no counterpoise correction, which overbinds their saddles and complexes (by up to 26 kJ/mol, or 39%, in a few tests in MP2).", "thermal_terms": "Ideal gases at 1 bar, of rigid rotors with unscaled harmonic vibrations, each in one conformer. The entropy of modes under about 100 cm⁻¹ is damped by Grimme's formula. All the methods share these terms.", "rates": "Transition-state theory from the free reactants over each saddle, with Eckart's tunnelling. That is in series with their meeting, as hard spheres 5 Å across, and with the products' parting, by detailed balance with such a meeting (or for a single product, with its falling apart at kT/h). They're forward rates, in the limit of high pressure, with any complex in a steady state. An error of 10 kJ/mol changes one eightfold at 300 °C. The shared entropies' error can be tenfold too, and isn't in the spread."}, "known_errors": ["Against measurements on small molecules, ωB97M-V missed three of our five marks. Its reaction enthalpies are off by 7 kJ/mol on average (8%) in 27 cases with no transition metal, which passed, and by 20 (24%) in 14 with one, which missed. Its 16 rates of abstraction are off threefold on average, which passed. Its 12 other rates are off twentyfold, and their changes between like cases by 106%, which missed. The worst are its only two of transition metals: Ti(NMe2)4 with NH3 is ten million times too slow, for no known reason, and Fe(CO)4 with H2, which changes spin, 20,000 times too fast. Its 20 activation energies are off by 7 kJ/mol (42%), which missed. In that order CCSD(T), which lacks that Ti case, is off by 6%, 16%, elevenfold, eightfold and 21%. Four more cases have no calculated rate. Nearly all the rates are of silanes and germanes, and none is of Mo, W, Ru, Rh or Ir, nor of an exchange between centres, a silylation, an addition to an oxo or a transfer of O.", "In 47 random cases with a rate, most of them small, a separate search from other random starts gave one over ten times higher in 1 (2%), by 300,000 times, and over ten times lower in 2.", "DFT refines only the potential's lowest saddle for a stage, unless that fails. "], "molecules": {"GeCl2(OH)2": {"spin": "singlet", "reacting_bonds": ["Ge–Cl 2.13 Å, order 1.08"], "charges_e": ["Ge +0.54"], "dipole_D": 0.75, "symmetry_number": 2}, "H2O": {"spin": "singlet", "reacting_bonds": ["H–O 0.96 Å, order 1.00"], "dipole_D": 2.05, "symmetry_number": 2}, "GeCl(OH)3": {"spin": "singlet", "reacting_bonds": ["Ge–O 1.75 Å, order 1.14"], "charges_e": ["Ge +0.59"], "dipole_D": 1.67, "symmetry_number": 1}, "HCl": {"spin": "singlet", "reacting_bonds": ["H–Cl 1.28 Å, order 0.99"], "dipole_D": 1.26, "symmetry_number": 1}}, "reaction_enthalpy_at_298_K_kJ_mol": {"ωB97M-V": 24.0, "PW6B95-D3(BJ)": 27.1, "PBE0-D3(BJ)": 29.7, "r²SCAN-D4": 25.4, "CCSD(T)": 20.8, "range": "8.9 kJ/mol, 35% of their mean size", "signs": "agree"}, "of_which_zero_point_kJ_mol": -5.5, "reaction_entropy_at_298_K_J_mol_K": 0.4, "ωB97M-V_reaction_free_energy_at_1_bar_kJ_mol": {"100 °C": 23.8, "200 °C": 23.6, "300 °C": 23.3, "400 °C": 22.8}, "paths": [{"whole_spin": "singlet", "tries": 276, "path": "The lowest found. A lower one may exist.", "stages": [{"saddle_between": "the reactants' complex and the products' complex, by descents in DFT", "imaginary_mode_cm-1": "116i", "enthalpy_over_the_free_reactants_at_298_K_kJ_mol": {"ωB97M-V": 44.8, "PW6B95-D3(BJ)": 48.2, "PBE0-D3(BJ)": 43.3, "r²SCAN-D4": 36.4, "CCSD(T)": 51.4, "range": "15.0 kJ/mol, 33% of their mean size", "signs": "agree"}, "of_which_zero_point_kJ_mol": 10.8, "entropy_at_298_K_J_mol_K": -172.5, "parting": ["Ge–Cl 2.76 Å, order 0.41", "H–O 1.04 Å, order 0.74"], "forming": ["Ge–O 1.93 Å, order 0.65", "H–Cl 1.84 Å, order 0.28"], "charge_on_the_first_reactants_atoms_e": -0.22, "structure_Å": "O 0.00 0.00 0.00; H 0.70 -0.50 -0.44; Ge -0.57 1.22 -1.10; O 0.30 2.57 -1.75; H 1.00 2.23 -2.33; Cl -2.20 2.08 -0.06; Cl 1.00 -0.20 -2.86; O -1.63 0.40 -2.50; H -2.30 -0.21 -2.18; H -0.83 -0.09 -2.95"}], "lowest_complexes_found": [{"what": "the reactants' complex", "enthalpy_over_the_free_reactants_at_298_K_kJ_mol": {"ωB97M-V": -32.2, "PW6B95-D3(BJ)": -29.5, "PBE0-D3(BJ)": -32.9, "r²SCAN-D4": -33.3, "range": "3.8 kJ/mol, 12% of their mean size", "signs": "agree"}, "entropy_at_298_K_J_mol_K": -132.9, "parting": ["Ge–Cl 2.12 Å, order 1.08", "H–O 0.97 Å, order 0.97"], "forming": ["Ge–O 3.43 Å, order 0.03", "H–Cl 4.39 Å, order 0.00"], "charge_on_the_first_reactants_atoms_e": -0.06}]}], "rates": {"°C": [100, 200, 300, 400], "log10_rate_constant_cm3_per_molecule_and_s": {"ωB97M-V": [-21.7, -20.2, -19.2, -18.5], "PW6B95-D3(BJ)": [-22.2, -20.6, -19.5, -18.7], "PBE0-D3(BJ)": [-21.5, -20.0, -19.1, -18.4], "r²SCAN-D4": [-20.5, -19.3, -18.4, -17.8], "CCSD(T)": [-22.6, -20.9, -19.8, -19.0], "range": [2.1, 1.6, 1.4, 1.2]}, "ωB97M-V_log10_chance_per_collision": [-12.4, -11.0, -10.0, -9.3], "ωB97M-V_limited_at_300_°C_by": "a saddle", "ωB97M-V_tunnelling_factor_at_the_highest_saddle": [1.0, 1.0, 1.0, 1.0]}, "doubts": ["Some of these results are doubtful; see the notes after them."], "notes_on_the_results": {"doubts": ["On the potential the singlet saddle's descent towards the reactants stops in a strained form, about 26 kJ/mol over them. The way between the two wasn't sought, so the barrier may be higher."]}, "run_times": ["search over shapes, conformers and spins, with the learned potential OrbMol-v2, 4 runs (2 to 8 atoms): 10 to 25 s each on 4 vCPUs (AMD EPYC, Intel Xeon).", "ωB97X-D3(BJ) relaxations and vibrations, and single points in four functionals, in PySCF, 2 runs (7 to 8 atoms): 285 to 303 s each on 8 vCPUs (AMD EPYC).", "ωB97X-D3(BJ) relaxations and vibrations, and single points in four functionals, in PySCF, 2 runs (2 to 3 atoms): 8 to 18 s each on 4 vCPUs (AMD EPYC).", "search for a reaction's path, with the learned potential OrbMol-v2, 2 runs (10 atoms): 245 to 426 s each on 16 vCPUs (AMD EPYC).", "ωB97X-D3(BJ) saddle search and vibrations, and single points in four functionals, in PySCF (10 atoms): 1,439 s on 8 vCPUs (AMD EPYC).", "ωB97X-D3(BJ) relaxation of a complex, its vibrations, and single points in four functionals, in PySCF (10 atoms): 531 s on 8 vCPUs (AMD EPYC).", "CCSD(T) in a triple-zeta basis, and MP2 in that and a quadruple-zeta one, in PySCF (10 atoms): 873 s on 16 vCPUs (Intel Xeon).", "CCSD(T) in a triple-zeta basis, and MP2 in that and a quadruple-zeta one, in PySCF, 2 runs (7 to 8 atoms): 208 to 437 s each on 8 vCPUs (AMD EPYC).", "CCSD(T) in a triple-zeta basis, and MP2 in that and a quadruple-zeta one, in PySCF, 2 runs (2 to 3 atoms): 4 to 5 s each on 4 vCPUs (AMD EPYC)."]}